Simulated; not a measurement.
{"formula": "LuCrPoO6", "space_group": "P-31c", "property": "effective masses", "method": {"name": "r²SCAN without spin–orbit coupling or phonons, as the bare bands' conductivity masses, averaged over each edge's carriers at 300 K", "program": "The DFT code and BoltzTraP2 26.3.1", "known_error": "We have no test on magnets or on bands as narrow as its electrons', whose masses depend strongly on the functional, and whose real carriers often hop as small polarons."}, "notes": ["A carrier's mass is the harmonic mean over directions.", "The distance to the next band is the least at one k-point, among the states within 0.1 eV of the edge.", "The masses are averaged over magnetic domains.", "Spin–orbit coupling on its heavy atoms can change the masses markedly.", "r²SCAN puts lutetium's filled 4f level too high, so it may form the valence top here or mix into it, where a real crystal's doesn't.", "The moments are held in their order, which a real crystal may have lost at 300 K. Another order, even of nearly the same energy, can halve or double a heavy mass.", "The remaining notes are on the crystal's structure and ground state.", "Nearly all the compounds of Po from which the hull is built are copies of like elements' compounds, so a missing competing phase is likelier than usual.", "r²SCAN can choose the wrong magnetic order, or give one to a crystal that really has none."], "caution": "Some of these results are doubtful; see the notes after them.", "values": {"electron_mass_mₑ": 3.5, "electron_masses_by_direction_mₑ": {"in the ab plane": 3.8, "along c": 2.9}, "electron_density_of_states_mass_mₑ": 2.5, "effective_density_of_conduction_states_at_300_K_per_cm3": 9.8e+19, "distance_to_the_next_conduction_band_of_its_spin_eV": 0.0, "hole_mass_mₑ": 2.8, "hole_masses_by_direction_mₑ": {"in the ab plane": 2.2, "along c": 6.6}, "hole_density_of_states_mass_mₑ": 5.1, "effective_density_of_valence_states_at_300_K_per_cm3": 2.9e+20, "distance_to_the_next_valence_band_of_its_spin_eV": 0.0}, "structure": {"cell": {"a": 5.243, "c": 9.454}, "sites": [["Lu", "2b", 0, 0, 0], ["Cr", "2c", "1/3", "2/3", 0.25], ["Po", "2d", "2/3", "1/3", 0.25], ["O", "12i", -0.0204, 0.3418, 0.6354]], "relaxed_in": "r²SCAN", "starting_structure": "a guess, made by putting other elements into another crystal's structure, with its cell estimated from like compounds, by learned potentials and a fit to DFT's volumes"}, "ground_state": {"method": "r²SCAN", "program": "dft", "energy_above_hull_meV_per_atom": 130, "magnetic_order": "antiferromagnetic"}, "notes_on_the_results": {"notes": ["The gap of these bands, 0.63 eV, is well under HSE06's, 1.80, but HSE06 can overstate the gaps of such compounds, so either may be the nearer.", "The magnetic cell is twice as large as the crystal's primitive cell. That folds the bands, so the next band can be the same one, brought from another wavevector.", "The remaining notes are on the crystal's structure and ground state.", "A non-collinear magnetic order, of which none was calculated, is likely to be lower.", "The ground state's band edges weren't searched for again with spin–orbit coupling, so its gap with that may be too wide.", "Without a U, the gap in r²SCAN of a compound with moments on an open d shell can be several times too narrow."]}, "run_times": {"this_property": ["r²SCAN single point with band energies, 10 runs (36 atoms, 90 k-points, spin-polarised): from 72 s (bands at 1 k-point) to 5.6 min (bands at 140 k-points) on 16 vCPUs (Intel Xeon), summing to 41 min.", "BoltzTraP2, band interpolation and Boltzmann transport (36 atoms, 16 bands, 546 irreducible k-points): 6 s on 4 vCPUs (Intel Xeon).", "Together these used 11 vCPU-hours."]}}